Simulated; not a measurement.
{"film": "amorphous In–Ga–Zn oxide (In:Ga:Zn = 2:1:3)", "defect": "one H in an oxygen vacancy", "series": "Single H atoms in oxygen vacancies in amorphous In–Ga–Zn oxide (In:Ga:Zn = 2:1:3), from site to site", "method": "Plane-wave PAW DFT in our DFT code, at the one k-point (¼, ¼, ¼) and at the film's own fixed lattice. r²SCAN found the structures, with the middle of a smooth cutoff at 330 eV in the searches and then at 540 eV. HSE06, DD-PBE0 and HISS are single points at those structures, at 510 eV. DD-PBE0 has 1/ε∞ = 0.26 of exact exchange, by the film's calculated ε∞, and HISS is a double range-separated hybrid. An even number of electrons was relaxed without spin, and then tested for a lower magnetic state in r²SCAN, but in the hybrids only at saddles with a narrow gap. \"HSE06, relaxed\" is no single point, but has each structure converged again in HSE06. At each charge DFT relaxed starting structures about the site, and for a full shell that stayed there a learned potential proposed more. The lowest form at the site was taken, which needn't be the lowest in the cell. Where hops were searched, it then settled, step by step, into any lower minimum that it reaches with its electrons kept, either over less than 0.2 eV or, if that minimum is no hop away, by a way no higher than its lowest hop. Values are for the settled form unless they say otherwise. Only forms with the H on metal were searched, and a hydroxyl beside trapped electrons may lie lower. Further electrons count as the defect's if a metal within 4.2 Å of the H has a good share of them, so their trap may be a new bond beside it. Some starts at −1 moved metals or an O by 1 to 3 Å to make room for one, and how fast such a form arises is unknown. The learned potential followed up only the first round of those starts, and only where that gave a new or lower form. A hop moves an O or H by over 1.5 Å to another site, or changes what an H is bonded to. It keeps any trapped electrons at every minimum and saddle on its way, and in r²SCAN has a barrier back of at least 0.15 eV. Its barrier is r²SCAN's highest saddle over the start, with no zero-point energy or correction for images. Where it has several, those within 0.1 eV of that one were tested too, and some lower ones, as where its prefactor is large. Its rate adds the waiting time over any of them that lengthens the wait by a quarter or more in some method. An untested one may still be the slowest. A rate is along that one way, and counts no time in any minimum but the start. A hop's end may fall further. A single hop may be undone, so these aren't the activation energies of diffusion. Climbing-image nudged elastic bands (NEBs) ran towards the likeliest neighbouring minima. A saddle was sought at each hump, and any that converged was relaxed down both sides, until saddles, or NEBs with no hump, joined the two ends, or a few rounds had run. The lowest hops found are given, with each sort of end in turn. Rates are from harmonic transition-state theory with quantum modes and no thermal expansion, times Skodje and Truhlar's tunnelling factor for a parabolic barrier. A prefactor is one saddle's rate divided by exp(−barrier/kT), so it includes the zero-point energy, which the barrier leaves out. Every method's rate has r²SCAN's prefactor, in which any other mode within 15 cm⁻¹ of zero counts as 15. The modes are the whole cell's, at the lower cutoff. Structures and charges are r²SCAN's. In, Ga and Zn count as bonded to O within 2.65, 2.35 and 2.5 Å, and to H within 2.45, 2.2 and 2.25. A bond to O is broken or made if it passes that by 0.15 Å on both sides. Coordinates are in Å from the O, the vacant site, the H or the middle of two H.", "film's_making": "The film is modelled by 7 cubic, periodic and stoichiometric cells of 162 atoms, with no surface and no hydrogen of their own. A learned potential cooled each from a melt, at 10 K/ps from 1,900 to 700 K, at no pressure. 3 more of this film's cells were dropped for beginning to crystallise. r²SCAN relaxed the cells to zero pressure, though a cube keeps a shear stress of about 1 GPa, and aged them: it put a vacancy (neutral, and +2) or a proton at each O, or a hydride beside each metal atom, relaxed, undid that and relaxed again, and kept any form that was over 0.04 eV lower with no O–O or metal–metal bond. A wider search can still find lower ones. A sputtered or ALD film isn't made so, and its structure may differ.", "known_errors": "At 34 sites r²SCAN's search was repeated with twice the effort and another seed. Of their 50 lowest barriers, 37 stayed within 0.05 eV. The rest moved by a median of 24%, and three several-fold, mostly as the defect began in another form. At the full cutoff and with opposite finite differences, 12 hops' r²SCAN prefactors moved by 0.08 of a decade (root mean square; 20%), but the harmonic approximation itself wasn't tested. Converged again in cells eight times as large, in r²SCAN at the lower cutoff, 61 barriers moved by 0.10 eV (root mean square; 12% of their mean), and most where the defect rearranges the film widely. Nine more had saddles whose filled level lay over r²SCAN's conduction edge or within 0.3 eV of it, and at least four of those ionised. Even with their electrons kept at the defect, the nine fell by 25% on average (17% in HSE06 at those structures), and two by over 75%. At the same structures, 31 r²SCAN barriers differed in VASP by 0.05 eV (root mean square; 6%). Against the RPA at the same structures, 36 barriers of defects with H were on average 12% lower in r²SCAN, and 7 to 8% in HSE06 and DD-PBE0, while HISS's scattered by 12%. For 24 of bare vacancies, the root mean square difference was 5% in HSE06 and DD-PBE0, 10% in r²SCAN and 14% in HISS.", "lab_check": "We found no measured barrier or rate that is known to be this defect's, so these values are unchecked. Models of films' anneals and transistors' drift that were built on like calculations have missed their tests against measurements.", "cell": {"atoms": "In24 Ga12 Zn36 O90", "side_Å": 12.69, "film's_density_g/cm³": 6.06}, "site": "cell 3, site 121 (In2Zn2), an O that was chosen at random, apart from its cell's others", "charges": [{"charge": "+1", "start": {"vacant_O_site_in_the_perfect_film": {"its_metals_(and_how_many_O_each_has)": "Zn at 1.98 Å (4 O), Zn at 2.02 Å (4 O), In at 2.07 Å (4 O), In at 2.23 Å (6 O)", "Bader_charge_e": -1.29, "electron's_potential_energy_over_the_mean_at_O_eV": -0.15}, "hydrogen_is": "H on metal", "hydrogen": [{"nearest_O_Å": 2.778, "its_metals": "Zn at 1.81 Å (3 O), In at 1.88 Å (3 O)", "Bader_charge_e": -0.47}]}, "search": "36 relaxations at neighbouring places, 19 NEBs and 18 saddles", "hops": [{"hop": "from H on metal to a hydroxyl", "saddles_on_the_way": 1, "H_moves_Å": [2.48], "film's_change": {"furthest_move": "O by 0.41 Å"}, "saddle": {"its_unstable_mode_moves_most": "H", "hydrogen": [{"nearest_O_Å": 1.514, "its_metals": "In at 1.93 Å (3 O), Zn at 2.20 Å (4 O)", "Bader_charge_e": -0.07}], "atoms_within_3.5_Å_of_the_moving_H_xyz": "H 0.00 0.00 0.00; O 0.56 1.27 -0.60; In -1.44 -0.56 1.15; Zn 0.49 0.02 -2.14; In 2.00 -1.65 0.34; O 1.51 0.99 1.98; O -1.57 1.48 1.66; In -1.13 2.66 -0.16; O 1.66 -1.54 -1.83; In 2.64 1.69 0.39; O -1.18 0.04 -3.04; Zn 0.15 2.20 2.55; Zn -2.80 -0.01 -1.92; O 3.37 -0.10 -0.40; Zn -0.85 -3.29 -0.14; O -3.35 -0.77 -0.05; O -2.80 1.78 -1.08", "imaginary_wavenumber_cm⁻¹": 1141}, "end": {"hydrogen_is": "a hydroxyl", "hydrogen": [{"nearest_O_Å": 0.979, "next_O_Å": 1.75, "between_those_O_Å": 2.64, "nearest_O's_metals": "Zn at 1.99 Å (4 O), In at 2.21 Å (6 O)", "Bader_charge_e": 0.59}], "trapped_electrons": {"of_the_highest_filled_level": "In with 3 O has 19% (and gains 0.69 e), Zn with 3 O has 15% (and gains 0.33 e)", "closest_of_those_metals": "In–Zn at 2.64 Å, against 3.10 in the perfect film"}}, "end_over_the_start_eV": {"r²SCAN": -0.18, "HSE06": -0.25, "DD-PBE0": -0.24, "HISS": -0.09, "HSE06, relaxed": -0.24}, "barrier_eV": {"r²SCAN": 1.19, "HSE06": 1.24, "DD-PBE0": 1.26, "HISS": 1.44, "HSE06, relaxed": 1.25}, "barrier's_range_across_methods": {"eV": 0.25, "percent_of_their_mean": 20}, "zero-point_change_eV": -0.07, "rates": {"100 °C": {"prefactor_THz": 370.0, "log10_of_the_rate_per_second": {"r²SCAN": -1.5, "HSE06": -2.2, "DD-PBE0": -2.5, "HISS": -4.9, "HSE06, relaxed": -2.4}, "range_in_decades": 3.4, "H's_rate_over_D's": 3.0}, "250 °C": {"prefactor_THz": 160.0, "log10_of_the_rate_per_second": {"r²SCAN": 2.7, "HSE06": 2.2, "DD-PBE0": 2.0, "HISS": 0.3, "HSE06, relaxed": 2.1}, "range_in_decades": 2.5, "H's_rate_over_D's": 2.0}, "400 °C": {"prefactor_THz": 120.0, "log10_of_the_rate_per_second": {"r²SCAN": 5.1, "HSE06": 4.8, "DD-PBE0": 4.6, "HISS": 3.2, "HSE06, relaxed": 4.7}, "range_in_decades": 1.9, "H's_rate_over_D's": 1.7}}}, {"hop": "from H on metal to a hydroxyl", "saddles_on_the_way": 1, "H_moves_Å": [2.98], "film's_change": {"furthest_move": "In by 0.41 Å"}, "saddle": {"its_unstable_mode_moves_most": "H", "hydrogen": [{"nearest_O_Å": 1.52, "its_metals": "In at 2.00 Å (3 O), In at 2.24 Å (5 O)", "Bader_charge_e": -0.04}], "atoms_within_3.5_Å_of_the_moving_H_xyz": "H 0.00 0.00 0.00; O 0.87 1.02 0.71; In -1.95 -0.44 0.02; In 1.43 -1.52 -0.81; O 0.13 1.63 -1.89; O 1.47 -1.61 1.34; O -2.09 1.61 0.46; Zn -0.39 2.36 1.39; In 2.08 1.86 -0.83; O -1.85 -1.20 1.95; Ga 1.90 0.64 2.24; Zn -0.05 0.20 -3.21; O 2.82 0.04 -1.57; In 0.02 -1.84 2.87; O 1.09 -1.38 -2.99", "imaginary_wavenumber_cm⁻¹": 1240}, "end": {"hydrogen_is": "a hydroxyl", "hydrogen": [{"nearest_O_Å": 1.01, "next_O_Å": 1.64, "between_those_O_Å": 2.58, "nearest_O's_metals": "Ga at 1.92 Å (4 O), Zn at 2.01 Å (4 O), In at 2.20 Å (5 O)", "Bader_charge_e": 0.61}], "trapped_electrons": {"of_the_highest_filled_level": "In with 3 O has 21% (and gains 0.73 e), Zn with 3 O has 14% (and gains 0.31 e)", "closest_of_those_metals": "In–Zn at 2.64 Å, against 3.10 in the perfect film"}}, "end_over_the_start_eV": {"r²SCAN": 0.07, "HSE06": -0.04, "DD-PBE0": -0.02, "HISS": 0.11, "HSE06, relaxed": -0.03}, "barrier_eV": {"r²SCAN": 1.44, "HSE06": 1.55, "DD-PBE0": 1.57, "HISS": 1.83, "HSE06, relaxed": 1.56}, "barrier's_range_across_methods": {"eV": 0.38, "percent_of_their_mean": 24}, "zero-point_change_eV": -0.08, "rates": {"100 °C": {"prefactor_THz": 340.0, "log10_of_the_rate_per_second": {"r²SCAN": -5.0, "HSE06": -6.4, "DD-PBE0": -6.7, "HISS": -10.2, "HSE06, relaxed": -6.6}, "range_in_decades": 5.2, "H's_rate_over_D's": 3.6}, "250 °C": {"prefactor_THz": 110.0, "log10_of_the_rate_per_second": {"r²SCAN": 0.2, "HSE06": -0.8, "DD-PBE0": -1.1, "HISS": -3.5, "HSE06, relaxed": -1.0}, "range_in_decades": 3.7, "H's_rate_over_D's": 2.1}, "400 °C": {"prefactor_THz": 76.0, "log10_of_the_rate_per_second": {"r²SCAN": 3.1, "HSE06": 2.3, "DD-PBE0": 2.1, "HISS": 0.2, "HSE06, relaxed": 2.2}, "range_in_decades": 2.9, "H's_rate_over_D's": 1.8}}}, {"hop": "H moves among the metals", "saddles_on_the_way": 1, "H_moves_Å": [4.05], "film's_change": {"furthest_move": "Zn by 0.77 Å", "move_over_0.5_Å": "1 Zn and 1 O", "bonds_made": "1 In–O"}, "saddle": {"its_unstable_mode_moves_most": "H", "hydrogen": [{"nearest_O_Å": 2.3, "its_metals": "Zn at 1.58 Å (2 O), Ga at 1.92 Å (4 O)", "Bader_charge_e": -0.42}], "atoms_within_3.5_Å_of_the_moving_H_xyz": "H 0.00 0.00 0.00; Zn -0.33 0.28 -1.52; Ga 1.80 -0.61 0.27; O 1.16 -0.17 1.98; O -2.07 0.96 -0.91; Zn -2.49 -0.64 0.15; O 2.24 0.26 -1.34; O 1.27 -2.20 -0.66; Zn -0.56 -0.94 2.43; O -1.41 -2.06 1.04; O -0.75 2.58 1.59; O 0.31 0.01 -3.22; Zn -0.39 -3.30 -0.15; O 2.52 2.04 0.79; In 1.22 2.00 2.46", "imaginary_wavenumber_cm⁻¹": 99}, "end": {"hydrogen_is": "H on metal", "hydrogen": [{"nearest_O_Å": 2.397, "its_metals": "Zn at 1.63 Å (3 O), Zn at 1.75 Å (4 O)", "Bader_charge_e": -0.43}]}, "end_over_the_start_eV": {"r²SCAN": 1.81, "HSE06": 1.95, "DD-PBE0": 1.96, "HISS": 2.08, "HSE06, relaxed": 1.96}, "barrier_eV": {"r²SCAN": 2.23, "HSE06": 2.38, "DD-PBE0": 2.4, "HISS": 2.64, "HSE06, relaxed": 2.4}, "barrier's_range_across_methods": {"eV": 0.41, "percent_of_their_mean": 17}, "zero-point_change_eV": -0.02, "rates": {"100 °C": {"prefactor_THz": 6.2, "log10_of_the_rate_per_second": {"r²SCAN": -17.3, "HSE06": -19.4, "DD-PBE0": -19.7, "HISS": -22.8, "HSE06, relaxed": -19.6}, "range_in_decades": 5.5, "H's_rate_over_D's": 0.8}, "250 °C": {"prefactor_THz": 6.4, "log10_of_the_rate_per_second": {"r²SCAN": -8.6, "HSE06": -10.2, "DD-PBE0": -10.4, "HISS": -12.6, "HSE06, relaxed": -10.3}, "range_in_decades": 4.0, "H's_rate_over_D's": 0.9}, "400 °C": {"prefactor_THz": 6.6, "log10_of_the_rate_per_second": {"r²SCAN": -3.8, "HSE06": -5.0, "DD-PBE0": -5.2, "HISS": -6.9, "HSE06, relaxed": -5.1}, "range_in_decades": 3.1, "H's_rate_over_D's": 0.9}}}]}], "note_on_the_runs": "A run of rough relaxations has up to four, with the time of all and the steps of the longest.", "run_times": ["rough r²SCAN relaxations of a search, in our DFT code, 9 runs (162 atoms): 406 to 821 s each on 4 vCPUs (AMD EPYC, Intel Xeon).", "rough r²SCAN bands, with their saddles and descents, in our DFT code, 19 runs (162 atoms): 99 to 1,189 s each on 8 vCPUs (AMD EPYC, Intel Xeon).", "r²SCAN saddle search and single point, in our DFT code, 3 runs (162 atoms): 294 to 437 s each on 8 vCPUs (AMD EPYC).", "single points in HSE06, DD-PBE0, HISS, with the search for lower states, in our DFT code, 6 runs (162 atoms): 668 to 1,036 s each on 16 vCPUs (AMD EPYC, Intel Xeon).", "HSE06 saddle search and single point, in our DFT code, 3 runs (162 atoms): 664 to 772 s each on 16 vCPUs (AMD EPYC).", "r²SCAN relaxation and single point, in our DFT code, 3 runs (162 atoms): 173 to 188 s each on 8 vCPUs (AMD EPYC).", "HSE06 relaxation and single point, in our DFT code, 3 runs (162 atoms): 443 to 787 s each on 16 vCPUs (AMD EPYC, Intel Xeon).", "the whole cell's rough r²SCAN force constants, by finite differences, in our DFT code, 3 runs (162 atoms): 174 to 240 s each on one H100.", "the whole cell's rough r²SCAN force constants, by finite differences, in our DFT code (162 atoms): 32,158 s on 4 vCPUs (Intel Xeon)."]}